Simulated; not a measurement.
{"series": "Paramagnetic interstitials in crystalline InGaZnO₄, with Ga and Zn ordered in rows, at the charge 0", "what_changes": "what is there (a small v is a vacancy)", "about": "These values are gathered from the members' own records, and the series may have further members that aren't given here. A pair of members is compared in the methods that have both. The methods disagree on it if two put it in opposite orders, each by more than any stated margin, and it's otherwise too close to tell if one is within that margin. Signs are counted likewise. A percentage is null where the mean size is within the margin. Agreement between methods doesn't show that they're right.", "quantities": [{"quantity": "the principal hyperfine coupling of ⁶⁹Ga, for the shell and along the axis where it's largest in HSE06, in MHz", "methods_and_checks": ["These are calculated by DFT in VASP, in HSE06, a dielectric-dependent PBE0, r²SCAN and PBEsol, all at HSE06's static structure, with no spin–orbit coupling. Even in the hybrids, a small isotropic part can be off by tens of per cent or more for that reason, as each record's tests on radicals show. Each cell has one k-point. For the same spin density a coupling goes as 1/S. Against measured couplings, HSE06's median error in size was 7% for nuclei other than transition-metal guests' own, which passed our check, and 39% for those, which missed it: d³ and d⁵ ions were too small, and the d⁷ and d⁸ ions of Co, Ni and Cu too large."], "members": [{"member": "F_i, S = 1/2", "HSE06": -123.0, "DD-PBE0": -123.0, "r²SCAN": -105.0, "PBEsol": -79.7}, {"member": "N_i, S = 1/2", "HSE06": -118.0, "DD-PBE0": -118.0, "r²SCAN": -130.0, "PBEsol": -115.0}], "agreement": {"margin": 1.0, "all methods": {"on_each_member's_sign": {"agree": 2, "disagree": 0}, "on_each_pair's_order": {"agree": 0, "disagree": 1}}, "DD-PBE0 against HSE06": {"on_each_member's_sign": {"agree": 2, "disagree": 0}, "on_each_pair's_order": {"agree": 1, "disagree": 0}, "mean_difference": 0.0, "mean_absolute_difference_as_percent_of_the_mean_size": 0.0, "mean_absolute_difference_in_changes_between_members_as_percent_of_their_mean_size": 0.0}, "r²SCAN against HSE06": {"on_each_member's_sign": {"agree": 2, "disagree": 0}, "on_each_pair's_order": {"agree": 0, "disagree": 1}, "mean_difference": 3.0, "mean_absolute_difference_as_percent_of_the_mean_size": 12.4, "mean_absolute_difference_in_changes_between_members_as_percent_of_their_mean_size": 600.0}, "PBEsol against HSE06": {"on_each_member's_sign": {"agree": 2, "disagree": 0}, "on_each_pair's_order": {"agree": 0, "disagree": 1}, "mean_difference": 23.1, "mean_absolute_difference_as_percent_of_the_mean_size": 19.2, "mean_absolute_difference_in_changes_between_members_as_percent_of_their_mean_size": 806.0}}}, {"quantity": "the principal hyperfine coupling of ¹¹⁵In, for the shell and along the axis where it's largest in HSE06, in MHz", "methods_and_checks": ["These are calculated by DFT in VASP, in HSE06, a dielectric-dependent PBE0, r²SCAN and PBEsol, all at HSE06's static structure, with no spin–orbit coupling. Even in the hybrids, a small isotropic part can be off by tens of per cent or more for that reason, as each record's tests on radicals show. Each cell has one k-point. For the same spin density a coupling goes as 1/S. Against measured couplings, HSE06's median error in size was 7% for nuclei other than transition-metal guests' own, which passed our check, and 39% for those, which missed it: d³ and d⁵ ions were too small, and the d⁷ and d⁸ ions of Co, Ni and Cu too large."], "members": [{"member": "F_i, S = 1/2", "HSE06": -7.97, "DD-PBE0": -7.79, "r²SCAN": -9.0, "PBEsol": -9.41}, {"member": "N_i, S = 1/2", "HSE06": -145.0, "DD-PBE0": -143.0, "r²SCAN": -157.0, "PBEsol": -142.0}], "agreement": {"margin": 1.0, "all methods": {"on_each_member's_sign": {"agree": 2, "disagree": 0}, "on_each_pair's_order": {"agree": 1, "disagree": 0}}, "DD-PBE0 against HSE06": {"on_each_member's_sign": {"agree": 2, "disagree": 0}, "on_each_pair's_order": {"agree": 1, "disagree": 0}, "mean_difference": 1.09, "mean_absolute_difference_as_percent_of_the_mean_size": 1.4, "mean_absolute_difference_in_changes_between_members_as_percent_of_their_mean_size": 1.3}, "r²SCAN against HSE06": {"on_each_member's_sign": {"agree": 2, "disagree": 0}, "on_each_pair's_order": {"agree": 1, "disagree": 0}, "mean_difference": -6.52, "mean_absolute_difference_as_percent_of_the_mean_size": 8.5, "mean_absolute_difference_in_changes_between_members_as_percent_of_their_mean_size": 8.0}, "PBEsol against HSE06": {"on_each_member's_sign": {"agree": 2, "disagree": 0}, "on_each_pair's_order": {"agree": 1, "disagree": 0}, "mean_difference": 0.78, "mean_absolute_difference_as_percent_of_the_mean_size": 2.9, "mean_absolute_difference_in_changes_between_members_as_percent_of_their_mean_size": 3.2}}}, {"quantity": "the principal hyperfine coupling of ¹⁷O, for the shell and along the axis where it's largest in HSE06, in MHz", "methods_and_checks": ["These are calculated by DFT in VASP, in HSE06, a dielectric-dependent PBE0, r²SCAN and PBEsol, all at HSE06's static structure, with no spin–orbit coupling. Even in the hybrids, a small isotropic part can be off by tens of per cent or more for that reason, as each record's tests on radicals show. Each cell has one k-point. For the same spin density a coupling goes as 1/S. Against measured couplings, HSE06's median error in size was 7% for nuclei other than transition-metal guests' own, which passed our check, and 39% for those, which missed it: d³ and d⁵ ions were too small, and the d⁷ and d⁸ ions of Co, Ni and Cu too large."], "members": [{"member": "F_i, S = 1/2", "HSE06": -219.0, "DD-PBE0": -218.0, "r²SCAN": -239.0, "PBEsol": -173.0}, {"member": "N_i, S = 1/2", "HSE06": -86.7, "DD-PBE0": -86.4, "r²SCAN": -100.0, "PBEsol": -79.0}], "agreement": {"margin": 1.0, "all methods": {"on_each_member's_sign": {"agree": 2, "disagree": 0}, "on_each_pair's_order": {"agree": 1, "disagree": 0}}, "DD-PBE0 against HSE06": {"on_each_member's_sign": {"agree": 2, "disagree": 0}, "on_each_pair's_order": {"agree": 1, "disagree": 0}, "mean_difference": 0.65, "mean_absolute_difference_as_percent_of_the_mean_size": 0.4, "mean_absolute_difference_in_changes_between_members_as_percent_of_their_mean_size": 0.5}, "r²SCAN against HSE06": {"on_each_member's_sign": {"agree": 2, "disagree": 0}, "on_each_pair's_order": {"agree": 1, "disagree": 0}, "mean_difference": -16.6, "mean_absolute_difference_as_percent_of_the_mean_size": 10.9, "mean_absolute_difference_in_changes_between_members_as_percent_of_their_mean_size": 5.1}, "PBEsol against HSE06": {"on_each_member's_sign": {"agree": 2, "disagree": 0}, "on_each_pair's_order": {"agree": 1, "disagree": 0}, "mean_difference": 26.9, "mean_absolute_difference_as_percent_of_the_mean_size": 17.6, "mean_absolute_difference_in_changes_between_members_as_percent_of_their_mean_size": 28.9}}}, {"quantity": "the principal hyperfine coupling of ⁶⁷Zn, for the shell and along the axis where it's largest in HSE06, in MHz", "methods_and_checks": ["These are calculated by DFT in VASP, in HSE06, a dielectric-dependent PBE0, r²SCAN and PBEsol, all at HSE06's static structure, with no spin–orbit coupling. Even in the hybrids, a small isotropic part can be off by tens of per cent or more for that reason, as each record's tests on radicals show. Each cell has one k-point. For the same spin density a coupling goes as 1/S. Against measured couplings, HSE06's median error in size was 7% for nuclei other than transition-metal guests' own, which passed our check, and 39% for those, which missed it: d³ and d⁵ ions were too small, and the d⁷ and d⁸ ions of Co, Ni and Cu too large."], "members": [{"member": "F_i, S = 1/2", "HSE06": -9.95, "DD-PBE0": -9.84, "r²SCAN": -12.5, "PBEsol": -11.7}, {"member": "N_i, S = 1/2", "HSE06": -0.71, "DD-PBE0": -0.71, "r²SCAN": -0.64, "PBEsol": -0.4}], "agreement": {"margin": 1.0, "all methods": {"on_each_member's_sign": {"agree": 1, "disagree": 0, "too_close_to_tell": 1}, "on_each_pair's_order": {"agree": 1, "disagree": 0}}, "DD-PBE0 against HSE06": {"on_each_member's_sign": {"agree": 1, "disagree": 0, "too_close_to_tell": 1}, "on_each_pair's_order": {"agree": 1, "disagree": 0}, "mean_difference": 0.055, "mean_absolute_difference_as_percent_of_the_mean_size": 1.0, "mean_absolute_difference_in_changes_between_members_as_percent_of_their_mean_size": 1.2}, "r²SCAN against HSE06": {"on_each_member's_sign": {"agree": 1, "disagree": 0, "too_close_to_tell": 1}, "on_each_pair's_order": {"agree": 1, "disagree": 0}, "mean_difference": -1.24, "mean_absolute_difference_as_percent_of_the_mean_size": 24.6, "mean_absolute_difference_in_changes_between_members_as_percent_of_their_mean_size": 28.4}, "PBEsol against HSE06": {"on_each_member's_sign": {"agree": 1, "disagree": 0, "too_close_to_tell": 1}, "on_each_pair's_order": {"agree": 1, "disagree": 0}, "mean_difference": -0.72, "mean_absolute_difference_as_percent_of_the_mean_size": 19.3, "mean_absolute_difference_in_changes_between_members_as_percent_of_their_mean_size": 22.3}}}]}